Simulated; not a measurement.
{"series": "Paramagnetic Ni as an interstitial, at the charge -1, with S = 1/2", "what_changes": "the host or the site, and with them perhaps the atom that holds the spin", "about": "These values are gathered from the members' own records, and the series may have further members that aren't given here. A pair of members is compared in the methods that have both. The methods disagree on it if two put it in opposite orders, each by more than any stated margin, and it's otherwise too close to tell if one is within that margin. Signs are counted likewise. A percentage is null where the mean size is within the margin. Agreement between methods doesn't show that they're right.", "quantities": [{"quantity": "the isotropic hyperfine coupling of ⁶¹Ni, in MHz", "methods_and_checks": ["These are calculated by DFT in VASP, in HSE06, a dielectric-dependent PBE0, r²SCAN and PBEsol, all at HSE06's static structure, with no spin–orbit coupling. Even in the hybrids, a small isotropic part can be off by tens of per cent or more for that reason, as each record's tests on radicals show. Each cell has one k-point. For the same spin density a coupling goes as 1/S. Against measured couplings, HSE06's median error in size was 7% for nuclei other than transition-metal guests' own, which passed our check, and 39% for those, which missed it: d³ and d⁵ ions were too small, and the d⁷ and d⁸ ions of Co, Ni and Cu too large."], "members": [{"member": "Ni_i(-1) in monoclinic HfO₂", "note": "the PAW file's error in its metal's a is large; never the lowest charge", "HSE06": -97.2, "DD-PBE0": -119.0, "r²SCAN": -194.0, "PBEsol": -242.0}, {"member": "Ni_i(-1) in α-Al₂O₃", "note": "its own record has a further note; never the lowest charge", "HSE06": -784.0, "DD-PBE0": -800.0, "r²SCAN": -833.0, "PBEsol": -659.0}], "agreement": {"margin": 1.0, "all methods": {"on_each_member's_sign": {"agree": 2, "disagree": 0}, "on_each_pair's_order": {"agree": 1, "disagree": 0}}, "DD-PBE0 against HSE06": {"on_each_member's_sign": {"agree": 2, "disagree": 0}, "on_each_pair's_order": {"agree": 1, "disagree": 0}, "mean_difference": -18.9, "mean_absolute_difference_as_percent_of_the_mean_size": 4.3, "mean_absolute_difference_in_changes_between_members_as_percent_of_their_mean_size": 0.8}, "r²SCAN against HSE06": {"on_each_member's_sign": {"agree": 2, "disagree": 0}, "on_each_pair's_order": {"agree": 1, "disagree": 0}, "mean_difference": -72.9, "mean_absolute_difference_as_percent_of_the_mean_size": 16.5, "mean_absolute_difference_in_changes_between_members_as_percent_of_their_mean_size": 7.0}, "PBEsol against HSE06": {"on_each_member's_sign": {"agree": 2, "disagree": 0}, "on_each_pair's_order": {"agree": 1, "disagree": 0}, "mean_difference": -9.9, "mean_absolute_difference_as_percent_of_the_mean_size": 30.6, "mean_absolute_difference_in_changes_between_members_as_percent_of_their_mean_size": 39.3}}}, {"quantity": "the net spin in the space that is nearer to the guest than to any other atom, in electrons", "methods_and_checks": ["These are calculated by DFT in VASP, in HSE06, a dielectric-dependent PBE0, r²SCAN and PBEsol, all at HSE06's static structure, with no spin–orbit coupling. Even in the hybrids, a small isotropic part can be off by tens of per cent or more for that reason, as each record's tests on radicals show. Each cell has one k-point. For the same spin density a coupling goes as 1/S. Against measured couplings, HSE06's median error in size was 7% for nuclei other than transition-metal guests' own, which passed our check, and 39% for those, which missed it: d³ and d⁵ ions were too small, and the d⁷ and d⁸ ions of Co, Ni and Cu too large."], "members": [{"member": "Ni_i(-1) in monoclinic HfO₂", "note": "the PAW file's error in its metal's a is large; never the lowest charge", "HSE06": 0.663, "DD-PBE0": 0.63, "r²SCAN": 0.517, "PBEsol": 0.435}, {"member": "Ni_i(-1) in α-Al₂O₃", "note": "its own record has a further note; never the lowest charge", "HSE06": 0.216, "DD-PBE0": 0.216, "r²SCAN": 0.2, "PBEsol": 0.2}], "agreement": {"margin": 0.02, "all methods": {"on_each_member's_sign": {"agree": 2, "disagree": 0}, "on_each_pair's_order": {"agree": 1, "disagree": 0}}, "DD-PBE0 against HSE06": {"on_each_member's_sign": {"agree": 2, "disagree": 0}, "on_each_pair's_order": {"agree": 1, "disagree": 0}, "mean_difference": -0.0165, "mean_absolute_difference_as_percent_of_the_mean_size": 3.8, "mean_absolute_difference_in_changes_between_members_as_percent_of_their_mean_size": 7.4}, "r²SCAN against HSE06": {"on_each_member's_sign": {"agree": 2, "disagree": 0}, "on_each_pair's_order": {"agree": 1, "disagree": 0}, "mean_difference": -0.081, "mean_absolute_difference_as_percent_of_the_mean_size": 18.4, "mean_absolute_difference_in_changes_between_members_as_percent_of_their_mean_size": 29.1}, "PBEsol against HSE06": {"on_each_member's_sign": {"agree": 2, "disagree": 0}, "on_each_pair's_order": {"agree": 1, "disagree": 0}, "mean_difference": -0.122, "mean_absolute_difference_as_percent_of_the_mean_size": 27.8, "mean_absolute_difference_in_changes_between_members_as_percent_of_their_mean_size": 47.4}}}]}